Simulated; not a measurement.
{"title": "Bi (adatom) + P (top layer) → Bi (top layer) + P (adatom), on InP(110)", "sort": "incorporation of an adatom", "process": "epitaxy on InP from the vapour, or its doping, pretreatment or contamination", "equation": "Bi (adatom) + P (top layer) → Bi (top layer) + P (adatom)", "surface": "InP(110): unreconstructed, and the face of cleavage rather than the usual one of growth. It is clean.", "series": [{"series": "incorporation of an adatom, as the dopant changes (its sublattice: anion sites; crystal: InP; face: (110); cover: none)", "what_changes": "the dopant", "here": "Bi"}, {"series": "incorporation of an adatom, as the crystal changes (dopant: Bi; its sublattice: anion sites; face: (110); cover: none)", "what_changes": "the crystal", "here": "InP"}], "method": {"slab": "The slab has 5 atomic layers, and was built at the bulk's r²SCAN+rVV10 lattice constants. Its lowest layer is held, as is the underside's ending of H. The top's reconstruction and cover were chosen, and weren't tested against others. For this record DFT relaxed all but the 24 held atoms of the slab's 73 (BiIn₃₀P₃₀H₁₂), in a periodic cell of 12.49 by 11.77 Å at 90° (1.47 nm²) that is 25 Å high.", "dft": "Plane-wave PAW DFT in our DFT code, with a cutoff of 510 eV (around which the plane waves fade out), a 2×2 mesh of k-points shifted from Γ by 0.5 and 0.5 of a step, Gaussian smearing of 0.02 eV and a dipole correction. Structures were converged on r²SCAN+rVV10's own forces, to 0.03 eV/Å unless a doubt says otherwise, by our optimiser, in which a learned potential only chooses the next point. Each energy is then a single point with a search for lower electronic states, magnetic ones included. The values in HSE06-D3(BJ), rev-vdW-DF2 and RPBE are such single points on r²SCAN+rVV10's structures, and not those methods' own minima or saddles. RPBE has no dispersion term, so can put a state that dispersion binds, as it does a large adsorbed molecule, far too high.", "search": "Where a state's sites or forms were searched, that was done with the potential PET-MAD (PET-MAD-S 1.6, learned from r²SCAN without spin), with D3(BJ) added. DFT relaxed the lowest few, and its lowest is given, passing over any that were seen to have split or swapped atoms. A lower form may exist.", "warnings": "The optimiser's points go through the program's interface for dynamics, which can warn of a trajectory's energy whenever the search jumps to an unrelated structure. A real change of electronic state at a given structure shows against its single point, and is then listed as a doubt."}, "known_errors": ["This sort of energy hasn't been checked against measurements.", "On our structures, mostly of non-metals, VASP's single points repeated 133 of r²SCAN+rVV10's barriers to 0.008 eV on average (1% of their mean size), and 159 reaction energies to 0.012 eV (1%). A finer k-mesh moved such values by under 0.01 eV on average (under 1%), and by 0.17 eV at most.", "Energies are electronic ones, extrapolated to no smearing, with no zero-point, thermal or entropy terms and no spin–orbit coupling. They hold for this slab and coverage, and the slab's size wasn't varied for this case."], "values": [{"quantity": "incorporation energy", "definition": "The change in energy as an adatom of Bi and one P atom of the top layer swap roles, which is negative where that is favoured. Each adatom is in the lowest place that was found near the site, other than those in which it enters the lattice, which can be lower. The displaced atom is kept out of the dopant's own bonds, where it can lie lower. No path between the two was calculated.", "eV": {"r²SCAN+rVV10": 0.58, "HSE06-D3(BJ)": 0.54, "rev-vdW-DF2": 0.5, "RPBE": 0.49}, "agreement": "The slab's 3 methods with dispersion agree on the sign, and span 0.08 eV, or 14% of r²SCAN+rVV10's value. RPBE, without dispersion, has the same sign as r²SCAN+rVV10."}], "states": {"about": "All of these are r²SCAN+rVV10's, unless a key names another method. An atom's number is its place in the cell, and a bonded neighbour is any atom within about 1.3 times the sum of the covalent radii, which at a saddle can be a mere contact. Atoms' moments are Hirshfeld's. A slab's gap and edges are those of the whole thin slab at its k-points, surface states and underside included, so they aren't the material's own. Those points omit Γ, so they can overstate even the slab's gap, and serve only to compare states. The dipole is the whole cell's, and is positive where its positive end is on top.", "each": [{"state": "Bi as an adatom", "formula": "BiIn₃₀P₃₀H₁₂", "forms_relaxed_by_dft": 5, "bonded_neighbours_Å": {"Bi73": "P6 2.71, In3 3.15, In1 3.15", "P4": "In7 2.48, In8 2.52, In16 2.59"}, "bader_charges_e": {"Bi73": 0.11, "P4": -0.81}, "moments_muB": {"cell": 1.0, "Bi73": 0.62, "P12": 0.14}, "gap_eV": {"r²SCAN+rVV10": 0.92, "HSE06-D3(BJ)": 1.22}, "band_edges_from_the_vacuum_eV": {"r²SCAN+rVV10": {"highest_filled": -5.15, "lowest_empty": -4.24}, "HSE06-D3(BJ)": {"highest_filled": -5.29, "lowest_empty": -4.07}}, "dipole_e_Å": 0.09, "positions_Å": "In1 -0.08 -0.22 15.59; In3 -4.08 -0.21 15.59; P4 2.13 4.05 15.98; P6 -2.08 4.07 15.77; In7 0.11 5.33 15.32; In8 4.16 5.37 15.31; In16 2.08 2.83 13.69; Bi73 -2.08 1.70 17.09"}, {"state": "Bi in the top layer, and the P atom that it displaced as an adatom nearby", "formula": "BiIn₃₀P₃₀H₁₂", "forms_relaxed_by_dft": 8, "bonded_neighbours_Å": {"P73": "P5 2.16, In9 2.50, In8 2.60", "Bi4": "In8 2.83, In7 2.84, In16 2.95"}, "bader_charges_e": {"P73": -0.44, "Bi4": -0.18}, "moments_muB": {"cell": 1.0, "P5": 0.4, "P73": 0.27, "In8": 0.14}, "gap_eV": {"r²SCAN+rVV10": 0.78, "HSE06-D3(BJ)": 1.23}, "band_edges_from_the_vacuum_eV": {"r²SCAN+rVV10": {"highest_filled": -5.29, "lowest_empty": -4.51}, "HSE06-D3(BJ)": {"highest_filled": -5.47, "lowest_empty": -4.25}}, "dipole_e_Å": 0.02, "positions_Å": "Bi4 2.02 4.07 16.51; P5 5.77 3.66 16.09; In7 -0.22 5.47 15.45; In8 4.10 5.81 15.71; In9 8.33 5.72 15.51; In16 2.10 2.89 13.81; P73 6.34 5.53 17.01"}]}, "run_times": ["relaxations with the learned potential PET-MAD and D3(BJ), 2 runs (73 atoms): 63 to 76 s each on 8 vCPUs (AMD EPYC, Intel Xeon).", "r²SCAN+rVV10 relaxation in our DFT code, with the learned potential PET-MAD choosing the steps, 13 runs (73 atoms): 230 to 1,418 s each on 16 vCPUs (AMD EPYC, Intel Xeon).", "r²SCAN+rVV10 single point in our DFT code, with a search for lower electronic states, 13 runs (73 atoms): 121 to 447 s each on 16 vCPUs (AMD EPYC, Intel Xeon, Intel Xeon Platinum 8488C).", "rev-vdW-DF2 single point in our DFT code, with a search for lower electronic states, 2 runs (73 atoms): 126 to 310 s each on 16 vCPUs (AMD EPYC, Intel Xeon).", "RPBE single point in our DFT code, with a search for lower electronic states, 2 runs (73 atoms): 85 to 263 s each on 16 vCPUs (AMD EPYC, Intel Xeon).", "HSE06-D3(BJ) single point in our DFT code, with a search for lower electronic states (73 atoms): 644 s on 16 vCPUs (Intel Xeon).", "HSE06-D3(BJ) single point in our DFT code, with a search for lower electronic states (73 atoms): 24 s on one H100."]}